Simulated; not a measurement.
{"property": "segregation of a dopant, solute or vacancy to a planar fault", "host": "Pt", "host_structure": "fcc", "fault": "top of the slip by 1/6[1 1 -2] on (1 1 1)", "guest": "Mn on a site of Pt", "series": ["Guests on sites of Pt at the top of the slip by 1/6[1 1 -2] on (1 1 1) in fcc Pt"], "definition": "A segregation energy is that of the cell with the guest at a site, less that with it at the reference, 10.3 Å from the fault's middle. A negative one means that the fault binds the guest. The crystal has slipped by 0.88 of the vector, where its energy is highest, so a negative one lowers the barrier to slip.", "method": "r²SCAN, with plane waves and PAW, in a fixed periodic cell of 120 sites, in which the faults lie 23 Å apart and the guest 9.7 Å from its images. The learned potential PET-MAD, which knows no charge, relaxed 15 starts, with the guest or its neighbours pushed off each site. r²SCAN relaxed every atom, from each ideal site, keeping each start's symmetry, with each atomic plane's centre held sideways. The plane waves faded out smoothly about a cutoff of 570 eV, with Gaussian smearing of 0.2 eV, and energies are taken to zero width. It was relaxed on 4×4×1 k-points, and its energy is on 7×7×2. The DFT code's search for lower electronic states ran on each final structure, on the coarser mesh, and included magnetic ones. PBEsol and RPBE repeated the main sites as single points on r²SCAN's structures, at 360 and 360 eV. The structures were scaled by 0.994 for PBEsol and 1.013 for RPBE, which brings the pure host to that functional's own volume. There is no spin–orbit coupling, and no vibration or temperature. Neighbours are listed out to 3.40 Å, or to 1.22 times the nearest one's distance if that is more.", "known_errors": "These segregation energies haven't been checked against measurements. Wider or longer cells, or denser k-meshes, moved the energies of ten substitutional solutes in nonmagnetic elemental metals by 0.005 eV (5%) on average, and at most by 0.02. Larger cells weren't tried in compounds. A search with three times the starts and no symmetry changed one of 13 cases drawn at random, none of them an interstitial, by over 0.01 eV. That was Ni in TiN, by 0.06, which can leave its site in several directions. A metal's expansion is an estimate, corrected by the finer mesh's stress and a guessed stiffness, and can differ by 0.05 Å from its relaxed structure's.", "segregation_energy_on_the_site_nearest_the_fault's_middle_eV": {"r2SCAN": 0.03, "PBEsol": 0.029, "RPBE": 0.018}, "agreement": "The methods agree on the sign. They span 0.012, or 47% of their mean size.", "lowest_site_near_the_fault": {"height_ang": -3.47, "segregation_energy_eV": {"r2SCAN": -0.052, "PBEsol": -0.038, "RPBE": -0.042}}, "sites": [{"height_ang": -1.17, "segregation_energy_eV": {"r2SCAN": 0.03, "PBEsol": 0.029, "RPBE": 0.018}, "r2SCAN": {"without_the_guest": {"neighbours_ang": "8 Pt at 2.787, 3 Pt at 2.806, 1 Pt at 2.950", "bader_charge_e": -0.01}, "neighbours_ang": "2 Pt at 2.743, 4 Pt at 2.755, 2 Pt at 2.776, 1 Pt at 2.781, 2 Pt at 2.788, 1 Pt at 2.884", "move_off_the_site_ang": 0.04, "bader_charge_e": 1.13, "moment_muB": 4.05, "segregation_on_the_coarser_mesh_eV": 0.039}}, {"height_ang": -3.47, "segregation_energy_eV": {"r2SCAN": -0.052, "PBEsol": -0.038, "RPBE": -0.042}, "r2SCAN": {"without_the_guest": {"neighbours_ang": "3 Pt at 2.782, 6 Pt at 2.787, 3 Pt at 2.806", "bader_charge_e": 0.01}, "neighbours_ang": "4 Pt at 2.754, 5 Pt at 2.762, 2 Pt at 2.769, 1 Pt at 2.773", "move_off_the_site_ang": 0.04, "bader_charge_e": 1.13, "moment_muB": 4.03, "segregation_on_the_coarser_mesh_eV": -0.052}}, {"height_ang": -5.74, "segregation_energy_eV": {"r2SCAN": -0.03}, "r2SCAN": {"without_the_guest": {"neighbours_ang": "6 Pt at 2.784, 6 Pt at 2.787", "bader_charge_e": 0.0}, "neighbours_ang": "3 Pt at 2.744, 3 Pt at 2.751, 6 Pt at 2.758", "move_off_the_site_ang": 0.0, "bader_charge_e": 1.13, "moment_muB": 4.01, "segregation_on_the_coarser_mesh_eV": -0.035}}, {"height_ang": -8.01, "segregation_energy_eV": {"r2SCAN": -0.008}, "r2SCAN": {"without_the_guest": {"neighbours_ang": "12 Pt at 2.786", "bader_charge_e": 0.0}, "neighbours_ang": "6 Pt at 2.751, 6 Pt at 2.759", "move_off_the_site_ang": 0.0, "bader_charge_e": 1.13, "moment_muB": 4.01, "segregation_on_the_coarser_mesh_eV": -0.014}}, {"height_ang": -10.29, "role": "the reference", "stands_at_eV": 0.0, "r2SCAN": {"without_the_guest": {"neighbours_ang": "12 Pt at 2.787", "bader_charge_e": 0.0}, "neighbours_ang": "6 Pt at 2.752, 6 Pt at 2.759", "move_off_the_site_ang": 0.0, "bader_charge_e": 1.13, "moment_muB": 4.01}}], "change_in_the_fault's_energy_for_each_percent_of_those_sites_mJ_per_m2": {"about": "It's an estimate for dilute guests spread at random, with no segregation. One part sums the energies on the 6 atomic planes of Pt nearest the fault, and is uncertain by about 1.1, from the reference alone. The other is from the fault's own stress, as each per cent changes the lattice by −0.024%, taken as alike along all axes.", "r2SCAN": -3.5, "its_parts": {"from_the_sites": -2.4, "from_the_lattice": -1.1}}, "relaxation_volume_at_the_reference_from_the_cell's_pressure_r2SCAN_ang3": -1.1, "clean_fault_r2SCAN": {"energy_mJ_per_m2": 338, "expansion_along_the_normal_ang": 0.09, "volume_for_each_site_ang3": 15.37}, "perfect_crystal_r2SCAN": {"space_group": "Fm-3m (225)", "unstrained_cell_to_which_the_indices_refer": {"a_ang": 3.942, "b_ang": 3.942, "c_ang": 3.942, "alpha": 90.0, "beta": 90.0, "gamma": 90.0}, "bulk_modulus_at_fixed_shape_and_sites_GPa": 271}, "structures_r2SCAN": {"about": "The atoms are those nearest the guest, in Å from it, with z along the fault's normal.", "cell_ang": [[8.361, -4.827, 0.0], [0.0, 9.655, 0.0], [-0.167, 1.513, 22.847]], "at_a_height_of_-1.17_ang": ["Mn 0.000 0.000 0.000", "Pt -0.144 1.530 2.272", "Pt 1.254 -0.893 2.270", "Pt -1.370 2.389 -0.031", "Pt -1.362 -2.394 -0.041", "Pt -2.754 0.013 -0.039", "Pt 1.386 -2.383 -0.034", "Pt 1.401 2.394 -0.027", "Pt 2.778 0.013 -0.029", "Pt -1.364 -0.790 -2.291", "Pt 0.014 1.595 -2.284", "Pt 1.390 -0.789 -2.285", "Pt -1.540 -0.892 2.269", "Pt 2.642 1.523 2.302", "Pt -2.788 1.624 -2.330", "Pt 0.014 -3.231 -2.331", "Pt 2.814 1.624 -2.327", "Pt -2.949 1.514 2.296", "Pt -0.161 -3.314 2.295", "Pt -0.151 -0.090 4.573", "Pt 1.237 3.931 2.299", "Pt 4.024 -0.897 2.298", "Pt -4.158 -2.403 -0.045", "Pt -1.560 3.922 2.295", "Pt 2.619 -3.314 2.294", "Pt -4.172 2.426 -0.042", "Pt 0.017 -4.829 -0.040", "Pt -4.154 -0.787 -2.337", "Pt -2.758 -3.206 -2.338", "Pt -1.382 4.010 -2.334"], "at_the_reference": ["Mn 0.000 0.000 0.000", "Pt -0.001 1.590 -2.245", "Pt 1.377 0.794 2.246", "Pt 1.378 -0.798 -2.245", "Pt -1.379 -0.797 -2.245", "Pt -1.378 0.793 2.247", "Pt -0.001 -1.593 2.246", "Pt 1.379 2.388 0.002", "Pt 2.758 -0.002 0.001", "Pt -1.379 2.388 0.003", "Pt -2.759 -0.002 0.002", "Pt 1.379 -2.391 0.001", "Pt -1.380 -2.391 0.001", "Pt 2.799 1.616 -2.270", "Pt -2.800 1.616 -2.270", "Pt 0.000 -3.236 -2.270", "Pt 0.000 3.233 2.273", "Pt -2.801 -1.619 2.272", "Pt 2.800 -1.618 2.272", "Pt 0.000 1.607 4.527", "Pt -1.393 -0.806 4.527", "Pt 1.392 -0.806 4.526", "Pt -1.393 0.803 -4.527", "Pt 1.393 0.803 -4.528", "Pt 0.000 -1.610 -4.528", "Pt -1.397 4.004 -2.268", "Pt 2.770 3.211 2.271", "Pt 4.166 -0.795 -2.269", "Pt -4.166 0.792 2.271", "Pt -2.770 3.211 2.271"]}, "run_times": ["r²SCAN relaxation of the perfect crystal, in the DFT code (1 atoms): 16 s on 8 vCPUs (AMD EPYC).", "r²SCAN single points of the perfect crystal, in the DFT code (10 atoms): 279 s on 8 vCPUs (AMD EPYC).", "r²SCAN relaxations and single points along a slip, in the DFT code, 2 runs (10 atoms): 552 to 7,448 s each on 16 vCPUs (Intel Xeon, Intel Xeon 6975P-C).", "a search of a guest's sites and forms on the learned potential PET-MAD (120 atoms): 67 s on 16 vCPUs (Intel Xeon).", "r²SCAN runs of the wide cell without a guest, in the DFT code, 2 runs (120 atoms): 333 to 2,115 s each on 16 vCPUs (AMD EPYC 9755, Intel Xeon 6975P-C).", "r²SCAN relaxation and single point of a guest at one site, in the DFT code, 5 runs (120 atoms): 149 to 165 s each on one H100.", "PBEsol search for the perfect crystal's volume, in the DFT code (1 atoms): 5 s on 8 vCPUs (AMD EPYC).", "PBEsol single points on r²SCAN's structures, in the DFT code, 3 runs (120 atoms): 37 to 40 s each on one H100.", "RPBE search for the perfect crystal's volume, in the DFT code (1 atoms): 5 s on 8 vCPUs (AMD EPYC).", "RPBE single points on r²SCAN's structures, in the DFT code, 3 runs (120 atoms): 42 to 43 s each on one H100."]}